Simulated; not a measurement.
{"subject": "Diffusion of Cu as an interstitial along the (10-12) twin boundary of TaN (WC type)", "series": ["Interstitials diffusing along the (10-12) twin boundary of TaN (WC type), in which the moving element changes", "Diffusion of Cu as an interstitial along grain boundaries of TaN (WC type), in which the boundary changes"], "method": "Plane-wave PAW r²SCAN, at a cutoff of 510 eV, with no spin–orbit coupling, zero-point energy, tunnelling or entropy. The periodic cell has 176 sites and one defect, 8.3 Å from its images. Its size is fixed, as are the atoms at its second boundary, 14.3 Å away. The perfect crystal's cell has 128 sites, and meshes that are about as dense. The perfect crystal's lowest form was also relaxed in r²SCAN in a cell of 432 sites. That changes its lowest energy by -0.13 eV in r²SCAN, and the segregation energies count from there. PBEsol and RPBE take r²SCAN's change. The perfect crystal's barriers are still the smaller cell's. A learned potential proposed the defect's forms and the hops between them, some of several atoms at once, within about 4.5 Å of the boundary. An optimiser of ours then relaxed on r²SCAN's forces the forms that might be lowest, and the forms and saddles of the lowest routes, aiming at 0.03 eV/Å, on 5 k-points and with a Gaussian smearing of 0.25 eV. Those runs had no spin. Hops in which atoms pass from site to site in a ring round the cell were left out. Each relaxed hop was traced from end to end, in steps that move no atom by more than about 1 Å, so a short one may have no points but its ends and its top. No frequencies were calculated. Each energy is a single point on 29 k-points, with a search for lower electronic states, extrapolated from a smearing of 0.15 eV. There the program solves a few k-points and interpolates to the rest, and the search's trials take a coarser mesh. The other methods are such single points on r²SCAN's deciding structures, on 29 k-points, scaled to their own volume of TaN: PBEsol (480 eV, lengths × 0.9954) and RPBE (480 eV, lengths × 1.0098). Lengths, charges and moments are r²SCAN's. A route is a chain of hops that carries Cu on without end, at least partly along the named direction, and its migration barrier is its highest point over that defect's lowest form. Each migration barrier counts from the lowest state in its own cell, so where the boundary binds the mover it can have a higher one than the crystal and still carry more.", "known_errors": "In random cases without a gap, a second search, twice as hard and on another potential, changed the easiest direction's value by 0.03 eV on average (2% of the mean value), and by over 0.1 eV in 4 of 32, and the other direction's by 0.02 eV on average (1% of the mean value), and by over 0.1 eV in 3 of 32. In tests, mostly of metals' grain boundaries, a new search in a cell of about twice the area changed the easiest direction's value by 0.15 eV on average (8% of the mean value), and by over 0.1 eV in 7 of 12, and the other direction's by 0.13 eV on average (6% of the mean value), and by over 0.1 eV in 3 of 11. One ordered boundary or interface at 0 K isn't a real one, which is more disordered and has many routes. ", "lab_check": "Too few measurements could be compared to pass or fail our migration barriers in conducting compounds. The mean error of r²SCAN was 1.56 eV for 3 loosely measured activation energies of guests in films of TiN (205% of their size, with all of ours too high). Such measurements disagree widely, and a film may have open gaps between its grains.", "clean_boundary": {"method": "r²SCAN", "crystal": "WC type", "disorientation_deg": 82.25, "energy_J_m2": 1.331, "excess_volume_A": 0.49, "work_of_separation_J_m2": 5.27, "roomiest_hole_radius_A": 2.19, "roomiest_hole_radius_in_the_bulk_A": 1.84, "repeat_in_coincidence_cells": 1, "found_by": "A search of 13,492 trials on interatomic potentials, ranked by the learned PET-MAD, varied the grains' slide, the boundary's number of atoms and its repeat, at the crystal's composition. r²SCAN relaxed the lowest candidates, and this is the lowest of those that ended soundly, or the simplest that ties with it."}, "doubts": ["Some of these results are doubtful; see the notes after them."], "in_the_perfect_crystal": [{"defect": "Cu as an interstitial", "searched": {"PET-MAD": {"starts": 27, "forms": 5, "paths": 44}, "r²SCAN": {"forms": 2, "paths": 1}}, "forms": [{"form": "A", "Cu": {"neighbours_A": {"N": [1.86, 1.86, 1.86], "Ta": [2.35, 2.36, 2.36, 2.36, 2.36, 2.36]}, "next_atom_beyond_those_A": 3.36, "Voronoi_volume_A3": 8.2, "Bader_charge_e": -0.23}, "over_the_lowest_form_eV": {"r²SCAN": 0.0}}, {"form": "B", "Cu": {"neighbours_A": {"N": [1.79]}, "next_atom_beyond_those_A": 2.33, "Voronoi_volume_A3": 11.1, "Bader_charge_e": -0.64}, "antisites": ["Cu on N"], "atoms_between_sites": ["N"], "host_atoms_well_off_their_sites": 1, "over_the_lowest_form_eV": {"r²SCAN": 2.49}}], "main_hops": [{"hop": 1, "between_forms": ["A", "B"], "atoms_that_move_A": [["N", 1.85], ["Cu", 1.76]], "Cu_at_the_top": {"neighbours_A": {"N": [1.82]}, "next_atom_beyond_those_A": 2.22, "Voronoi_volume_A3": 10.5, "Bader_charge_e": -0.43}, "top_over_its_two_ends_eV": {"r²SCAN": [4.32, 1.83]}, "top_over_the_lowest_form_eV": {"r²SCAN": 4.32}}], "lowest_route_in_any_direction": {"hops_in_a_repeat": 2, "repeat_A": 2.93, "highest_hop": 1, "migration_barrier_eV": {"r²SCAN": 4.32, "PBEsol": 4.2, "RPBE": 3.78}}}], "at_the_boundary": [{"defect": "Cu as an interstitial", "searched": {"PET-MAD": {"starts": 120, "forms": 25, "paths": 184}, "r²SCAN": {"forms": 12, "paths": 15, "further_tops_looked_at": 4}}, "forms": [{"form": "A", "Cu": {"height_A": 0.04, "neighbours_A": {"N": [1.94]}, "next_atom_beyond_those_A": 2.35, "Voronoi_volume_A3": 12.7, "Bader_charge_e": -0.98}, "over_the_lowest_form_eV": {"r²SCAN": 0.0}}, {"form": "B", "Cu": {"height_A": 0.04, "neighbours_A": {"N": [1.94]}, "next_atom_beyond_those_A": 2.35, "Voronoi_volume_A3": 12.7, "Bader_charge_e": -0.98}, "over_the_lowest_form_eV": {"r²SCAN": 0.0}}, {"form": "C", "Cu": {"height_A": 1.54, "neighbours_A": {"N": [1.88, 2.2, 2.2], "Ta": [2.5, 2.5, 2.51, 2.51, 2.55]}, "next_atom_beyond_those_A": 3.05, "Voronoi_volume_A3": 11.3, "Bader_charge_e": -0.14}, "atoms_between_sites": ["Cu", "N"], "host_atoms_well_off_their_sites": 1, "over_the_lowest_form_eV": {"r²SCAN": 0.51}}, {"form": "D", "Cu": {"height_A": 0.9, "neighbours_A": {"N": [1.99, 2.38, 2.61], "Ta": [2.34, 2.47, 2.52]}, "next_atom_beyond_those_A": 2.72, "Voronoi_volume_A3": 12.7, "Bader_charge_e": -0.24}, "atoms_between_sites": ["Cu", "N"], "host_atoms_well_off_their_sites": 1, "over_the_lowest_form_eV": {"r²SCAN": 1.61}}, {"form": "E", "Cu": {"height_A": 0.0, "neighbours_A": {"N": [2.0], "Ta": [2.34, 2.35, 2.42, 2.49, 2.56, 2.58]}, "next_atom_beyond_those_A": 3.11, "Voronoi_volume_A3": 13.2, "Bader_charge_e": -1.2}, "atoms_between_sites": ["Cu", "N"], "host_atoms_well_off_their_sites": 1, "over_the_lowest_form_eV": {"r²SCAN": 1.64}}, {"form": "F", "Cu": {"height_A": 0.28, "neighbours_A": {"N": [1.96], "Ta": [2.35, 2.45, 2.46, 2.61]}, "next_atom_beyond_those_A": 2.71, "Voronoi_volume_A3": 13.7, "Bader_charge_e": -0.82}, "atoms_between_sites": ["Cu", "N", "Ta"], "host_atoms_well_off_their_sites": 1, "over_the_lowest_form_eV": {"r²SCAN": 2.36}}, {"form": "G", "Cu": {"height_A": 1.37, "neighbours_A": {"N": [1.92]}, "next_atom_beyond_those_A": 2.34, "Voronoi_volume_A3": 13.6, "Bader_charge_e": -0.82}, "atoms_between_sites": ["Cu", "N", "Ta"], "host_atoms_well_off_their_sites": 2, "over_the_lowest_form_eV": {"r²SCAN": 2.43}}, {"form": "H", "Cu": {"height_A": 0.48, "neighbours_A": {"Ta": [2.32, 2.34, 2.55, 2.61, 2.81, 2.83], "N": [2.41]}, "next_atom_beyond_those_A": 2.98, "Voronoi_volume_A3": 14.9, "Bader_charge_e": -1.09}, "atoms_between_sites": ["Cu", "N"], "host_atoms_well_off_their_sites": 1, "over_the_lowest_form_eV": {"r²SCAN": 2.6}}], "main_hops": [{"hop": 1, "between_forms": ["B", "B"], "atoms_that_move_A": [["Cu", 2.77]], "Cu_at_the_top": {"height_A": 0.24, "neighbours_A": {"N": [2.12, 2.46, 2.47], "Ta": [2.36, 2.38, 2.62, 2.62]}, "next_atom_beyond_those_A": 2.92, "Voronoi_volume_A3": 13.6, "Bader_charge_e": -0.5}, "top_over_its_two_ends_eV": {"r²SCAN": [0.51, 0.51]}, "top_over_the_lowest_form_eV": {"r²SCAN": 0.51}}, {"hop": 2, "between_forms": ["C", "G"], "atoms_that_move_A": [["Cu", 2.18], ["Ta", 0.95]], "Cu_at_the_top": {"height_A": 1.43, "neighbours_A": {"N": [2.07], "Ta": [2.3, 2.3, 2.34, 2.37, 2.37]}, "next_atom_beyond_those_A": 2.82, "Voronoi_volume_A3": 12.2, "Bader_charge_e": -0.7}, "top_over_its_two_ends_eV": {"r²SCAN": [2.84, 0.92]}, "top_over_the_lowest_form_eV": {"r²SCAN": 3.36}}, {"hop": 3, "between_forms": ["H", "G"], "atoms_that_move_A": [["N", 1.69], ["Cu", 0.93]], "Cu_at_the_top": {"height_A": 1.03, "neighbours_A": {"N": [2.05], "Ta": [2.31, 2.4, 2.5, 2.65]}, "next_atom_beyond_those_A": 2.74, "Voronoi_volume_A3": 14.1, "Bader_charge_e": -0.87}, "top_over_its_two_ends_eV": {"r²SCAN": [0.92, 1.08]}, "top_over_the_lowest_form_eV": {"r²SCAN": 3.52}}, {"hop": 4, "between_forms": ["F", "H"], "atoms_that_move_A": [["N", 2.2]], "N_at_the_top": {"height_A": 0.05, "neighbours_A": {"Ta": [1.98, 2.11, 2.25], "Cu": [2.05], "N": [2.36]}, "next_atom_beyond_those_A": 2.56, "Voronoi_volume_A3": 11.2, "Bader_charge_e": -1.48}, "top_over_its_two_ends_eV": {"r²SCAN": [1.18, 0.94]}, "top_over_the_lowest_form_eV": {"r²SCAN": 3.54}}, {"hop": 5, "between_forms": ["E", "D"], "atoms_that_move_A": [["Cu", 3.03]], "Cu_at_the_top": {"height_A": 0.12, "neighbours_A": {"Ta": [2.17, 2.22, 2.24]}, "next_atom_beyond_those_A": 3.01, "Voronoi_volume_A3": 16.4, "Bader_charge_e": -1.05}, "top_over_its_two_ends_eV": {"r²SCAN": [2.68, 2.7]}, "top_over_the_lowest_form_eV": {"r²SCAN": 4.31}}], "lowest_route_along_[1-210]": {"hops_in_a_repeat": 2, "repeat_A": {"[1-210]": 2.94, "[10-1-1]": 0.0}, "highest_hop": 1, "migration_barrier_eV": {"r²SCAN": 0.51, "PBEsol": 0.5, "RPBE": 0.39}}, "lowest_route_along_[10-1-1]": {"hops_in_a_repeat": 11, "repeat_A": {"[1-210]": 2.94, "[10-1-1]": 5.85}, "highest_hop": 5, "migration_barrier_eV": {"r²SCAN": 4.31, "PBEsol": 4.26, "RPBE": 3.91}}}], "result": {"in the perfect crystal": {"migration_barrier_eV": {"r²SCAN": 4.32, "PBEsol": 4.2, "RPBE": 3.78}}, "along [1-210]": {"migration_barrier_eV": {"r²SCAN": 0.51, "PBEsol": 0.5, "RPBE": 0.39}}, "along [10-1-1]": {"migration_barrier_eV": {"r²SCAN": 4.31, "PBEsol": 4.26, "RPBE": 3.91}}, "segregation_energy_eV_negative_if_bound": {"r²SCAN": -5.22, "PBEsol": -5.06, "RPBE": -4.89}, "easiest_top_over_the_lowest_state_in_the_perfect_crystal_eV": {"r²SCAN": -4.71, "PBEsol": -4.56, "RPBE": -4.5}, "easiest_direction_less_the_perfect_crystal_eV": {"r²SCAN": -3.81, "PBEsol": -3.7, "RPBE": -3.39}, "agreement": "The methods agree on the sign. In r²SCAN, PBEsol and RPBE the migration barrier is lower along the boundary. They span 0.42 eV, or 11% of the largest.", "with_the_segregation_energy_counted": {"about": "That difference plus the segregation energy is the change in the activation energy of the flux that this defect carries, while it's dilute and in equilibrium with the perfect crystal. A strongly bound one soon fills its sites, and then gains less. Another defect may carry more.", "easiest_direction_less_the_perfect_crystal_eV": {"r²SCAN": -9.02, "PBEsol": -8.76, "RPBE": -8.28}, "agreement": "The methods agree on the sign. In r²SCAN, PBEsol and RPBE that flux has a lower activation energy along the boundary. They span 0.74 eV, or 8% of the largest."}, "log10_rates": {"about": "The common logarithm of (kT/h) exp(−E/kT), per second, with that migration barrier as E. The prefactor is assumed, and entropies and correlation are left out, so it may be off by a few powers of ten. It's for a defect that is already there.", "at_100_C": {"easiest direction": {"r²SCAN": 6.0, "PBEsol": 6.1, "RPBE": 7.6, "spread": 1.6}, "perfect crystal": {"r²SCAN": -45.5, "PBEsol": -43.8, "RPBE": -38.2, "spread": 7.3}}, "at_400_C": {"easiest direction": {"r²SCAN": 9.3, "PBEsol": 9.4, "RPBE": 10.2, "spread": 0.9}, "perfect crystal": {"r²SCAN": -19.2, "PBEsol": -18.3, "RPBE": -15.2, "spread": 4.0}}}}, "structures": {"of": "Cu as an interstitial, at the boundary, relaxed in r²SCAN", "cell_A": [[5.873, 5.8473, 0.0], [-5.873, 5.8473, 0.0], [0.0, 0.0, 28.5803]], "boundary_at_z_A": 14.29, "symbols": "N Ta N Ta N Ta N Ta N Ta N Ta N Ta N Ta N Ta N Ta N Ta N Ta N Ta N Ta N Ta N Ta N Ta N Ta N Ta N Ta N Ta N Ta N Ta N Ta N Ta N Ta N Ta N Ta N Ta N Ta N Ta N Ta N Ta N Ta N Ta N Ta N Ta N Ta N Ta N Ta N Ta N Ta N Ta N Ta N Ta N Ta N Ta N Ta N Ta N Ta N Ta N Ta N Ta N Ta N Ta N Ta N Ta N Ta N Ta N Ta N Ta N Ta N Ta N Ta N Ta N Ta N Ta N Ta N Ta N Ta N Ta N Ta N Ta N Ta N Ta N Ta N Ta N Ta N Ta N Ta N Ta N Ta N Ta N Ta N Ta N Ta N Ta N Ta Cu", "lowest_form_A": [[-2.94, 6.3, 0.2], [-1.47, 10.4, 0.21], [-2.94, 9.8, 1.61], [-2.94, 7.7, 1.79], [-1.47, 10.99, 26.83], [-1.47, 7.28, 27.57], [0.0, 0.46, 0.2], [1.47, 4.55, 0.21], [-0.0, 3.95, 1.61], [0.0, 1.85, 1.79], [1.47, 5.14, 26.83], [1.47, 1.44, 27.57], [-0.0, 6.3, 0.2], [1.47, 10.4, 0.21], [-0.0, 9.8, 1.61], [-0.0, 7.7, 1.79], [1.47, 10.99, 26.83], [1.47, 7.28, 27.57], [2.94, 6.3, 0.2], [4.4, 10.4, 0.21], [2.94, 9.8, 1.61], [2.94, 7.7, 1.79], [4.4, 10.99, 26.83], [4.4, 7.28, 27.57], [-1.47, 6.33, 2.81], [-1.47, 9.98, 3.14], [-2.94, 8.53, 3.99], [-2.94, 6.36, 4.37], [-1.47, 10.75, 5.22], [-1.47, 8.57, 5.64], [-2.94, 7.12, 6.48], [-2.94, 10.78, 6.89], [-1.47, 9.33, 7.73], [-1.47, 7.15, 8.14], [-2.93, 11.54, 8.97], [-2.94, 9.35, 9.4], [-1.48, 7.91, 10.23], [-1.47, 11.56, 10.64], [-2.93, 10.13, 11.49], [-2.95, 7.95, 11.94], [-1.47, 6.53, 12.52], [-1.46, 10.16, 13.22], [-2.98, 11.13, 14.49], [-1.45, 7.14, 14.49], [-2.94, 7.7, 15.92], [-2.94, 9.81, 16.12], [-1.48, 11.22, 17.08], [-1.47, 7.55, 17.46], [-2.94, 9.01, 18.31], [-2.93, 11.18, 18.7], [-1.48, 6.79, 19.56], [-1.47, 8.97, 19.96], [-2.94, 10.42, 20.8], [-2.94, 6.75, 21.22], [-1.47, 8.2, 22.06], [-1.47, 10.38, 22.46], [-2.94, 5.98, 23.3], [-2.94, 8.17, 23.73], [-1.47, 9.6, 24.55], [-1.47, 5.95, 24.96], [-2.94, 7.39, 25.84], [-2.94, 9.56, 26.25], [1.47, 0.48, 2.81], [1.47, 4.13, 3.14], [0.0, 2.68, 3.99], [0.0, 0.52, 4.37], [1.47, 4.91, 5.22], [1.47, 2.72, 5.64], [0.0, 1.27, 6.48], [0.0, 4.94, 6.88], [1.47, 3.48, 7.73], [1.47, 1.3, 8.14], [0.0, 5.7, 8.97], [0.0, 3.51, 9.4], [1.47, 2.06, 10.23], [1.47, 5.72, 10.62], [0.0, 4.3, 11.47], [0.0, 2.07, 11.91], [1.48, 0.64, 12.56], [1.5, 4.46, 13.19], [0.0, 5.47, 14.51], [1.53, 0.92, 14.62], [-0.0, 1.85, 15.93], [-0.0, 4.09, 16.22], [1.48, 5.38, 17.16], [1.47, 1.73, 17.47], [-0.0, 3.17, 18.33], [-0.0, 5.34, 18.73], [1.46, 0.94, 19.55], [1.47, 3.12, 19.97], [-0.0, 4.57, 20.81], [-0.0, 0.9, 21.21], [1.47, 2.35, 22.06], [1.47, 4.53, 22.47], [-0.0, 0.13, 23.3], [-0.0, 2.32, 23.73], [1.47, 3.76, 24.56], [1.47, 0.1, 24.96], [0.0, 1.54, 25.84], [0.0, 3.71, 26.25], [1.47, 6.33, 2.81], [1.47, 9.98, 3.14], [0.0, 8.53, 3.99], [0.0, 6.36, 4.37], [1.47, 10.75, 5.22], [1.47, 8.57, 5.64], [0.0, 7.12, 6.47], [0.0, 10.78, 6.89], [1.47, 9.33, 7.73], [1.47, 7.15, 8.13], [0.0, 11.54, 8.98], [0.0, 9.35, 9.4], [1.48, 7.91, 10.23], [1.47, 11.56, 10.64], [0.0, 10.11, 11.49], [0.0, 7.94, 11.92], [1.47, 6.53, 12.52], [1.46, 10.16, 13.21], [-0.0, 11.1, 14.5], [1.45, 7.13, 14.49], [-0.0, 7.73, 15.92], [-0.0, 9.8, 16.12], [1.47, 11.23, 17.08], [1.47, 7.55, 17.46], [-0.0, 9.01, 18.31], [-0.0, 11.18, 18.68], [1.47, 6.79, 19.56], [1.46, 8.97, 19.96], [-0.0, 10.42, 20.8], [-0.0, 6.75, 21.22], [1.47, 8.2, 22.06], [1.47, 10.38, 22.46], [-0.0, 5.98, 23.31], [-0.0, 8.17, 23.73], [1.47, 9.6, 24.55], [1.47, 5.95, 24.96], [0.0, 7.39, 25.84], [0.0, 9.56, 26.25], [4.4, 6.33, 2.81], [4.4, 9.98, 3.14], [2.94, 8.53, 3.99], [2.94, 6.36, 4.37], [4.4, 10.75, 5.22], [4.41, 8.57, 5.64], [2.94, 7.12, 6.47], [2.94, 10.78, 6.89], [4.4, 9.33, 7.73], [4.41, 7.15, 8.14], [2.94, 11.54, 8.97], [2.94, 9.35, 9.4], [4.41, 7.91, 10.23], [4.4, 11.57, 10.62], [2.94, 10.12, 11.49], [2.95, 7.95, 11.94], [4.4, 6.49, 12.55], [4.38, 10.3, 13.19], [2.99, 11.12, 14.49], [4.35, 6.8, 14.6], [2.94, 7.7, 15.91], [2.94, 9.81, 16.12], [4.39, 11.23, 17.16], [4.4, 7.58, 17.47], [2.93, 9.01, 18.31], [2.93, 11.18, 18.7], [4.41, 6.78, 19.55], [4.4, 8.97, 19.97], [2.93, 10.42, 20.8], [2.94, 6.75, 21.22], [4.4, 8.2, 22.06], [4.4, 10.38, 22.47], [2.94, 5.98, 23.3], [2.94, 8.17, 23.73], [4.4, 9.6, 24.56], [4.4, 5.95, 24.96], [2.94, 7.39, 25.84], [2.94, 9.56, 26.25], [0.04, 2.81, 14.25]], "top_of_the_easiest_route_A": [[-2.94, 6.3, 0.2], [-1.47, 10.4, 0.21], [-2.94, 9.8, 1.61], [-2.94, 7.7, 1.79], [-1.47, 10.99, 26.83], [-1.47, 7.28, 27.57], [0.0, 0.46, 0.2], [1.47, 4.55, 0.21], [0.0, 3.95, 1.61], [0.0, 1.85, 1.79], [1.47, 5.14, 26.83], [1.47, 1.44, 27.57], [0.0, 6.3, 0.2], [1.47, 10.4, 0.21], [0.0, 9.8, 1.61], [0.0, 7.7, 1.79], [1.47, 10.99, 26.83], [1.47, 7.28, 27.57], [2.94, 6.3, 0.2], [4.4, 10.4, 0.21], [2.94, 9.8, 1.61], [2.94, 7.7, 1.79], [4.4, 10.99, 26.83], [4.4, 7.28, 27.57], [-1.47, 6.34, 2.82], [-1.47, 9.99, 3.14], [-2.94, 8.55, 4.0], [-2.94, 6.38, 4.38], [-1.47, 10.78, 5.23], [-1.47, 8.6, 5.65], [-2.94, 7.15, 6.49], [-2.94, 10.82, 6.89], [-1.47, 9.37, 7.74], [-1.47, 7.18, 8.16], [-2.94, 11.59, 8.98], [-2.94, 9.4, 9.41], [-1.47, 7.96, 10.25], [-1.47, 11.62, 10.62], [-2.94, 10.2, 11.49], [-2.95, 7.99, 11.91], [-1.47, 6.62, 12.7], [-1.47, 10.46, 13.2], [-2.94, 11.26, 14.48], [-1.47, 6.15, 15.16], [-2.93, 7.66, 15.94], [-2.91, 9.8, 16.07], [-1.47, 11.16, 17.12], [-1.47, 7.58, 17.51], [-2.94, 8.97, 18.32], [-2.94, 11.13, 18.69], [-1.47, 6.75, 19.56], [-1.47, 8.94, 19.98], [-2.94, 10.38, 20.8], [-2.94, 6.72, 21.22], [-1.47, 8.17, 22.06], [-1.47, 10.36, 22.47], [-2.94, 5.96, 23.3], [-2.94, 8.15, 23.73], [-1.47, 9.59, 24.56], [-1.47, 5.94, 24.96], [-2.94, 7.38, 25.84], [-2.94, 9.55, 26.25], [1.47, 0.49, 2.82], [1.47, 4.14, 3.14], [0.0, 2.7, 4.0], [0.0, 0.54, 4.37], [1.47, 4.93, 5.23], [1.47, 2.75, 5.65], [0.0, 1.3, 6.48], [-0.0, 4.97, 6.9], [1.47, 3.52, 7.74], [1.47, 1.34, 8.15], [-0.01, 5.74, 8.99], [-0.0, 3.56, 9.41], [1.48, 2.11, 10.23], [1.46, 5.76, 10.64], [0.0, 4.32, 11.52], [0.01, 2.14, 11.92], [1.47, 0.72, 12.54], [1.49, 4.37, 13.24], [0.16, 5.24, 14.48], [1.48, 1.28, 14.51], [0.02, 1.82, 15.92], [0.05, 3.88, 16.14], [1.47, 5.31, 17.13], [1.47, 1.66, 17.47], [0.01, 3.12, 18.3], [0.01, 5.29, 18.71], [1.47, 0.89, 19.55], [1.47, 3.08, 19.97], [0.0, 4.53, 20.8], [-0.0, 0.87, 21.21], [1.47, 2.32, 22.06], [1.47, 4.51, 22.46], [0.0, 0.11, 23.3], [0.0, 2.3, 23.72], [1.47, 3.74, 24.55], [1.47, 0.09, 24.96], [0.0, 1.53, 25.84], [0.0, 3.7, 26.25], [1.47, 6.34, 2.82], [1.47, 9.99, 3.14], [-0.0, 8.55, 4.0], [0.0, 6.38, 4.38], [1.47, 10.78, 5.23], [1.47, 8.6, 5.65], [-0.0, 7.15, 6.49], [0.0, 10.82, 6.89], [1.47, 9.37, 7.74], [1.47, 7.19, 8.15], [0.0, 11.59, 8.98], [0.0, 9.4, 9.41], [1.46, 7.96, 10.23], [1.47, 11.61, 10.64], [0.0, 10.2, 11.49], [0.01, 7.99, 11.91], [1.46, 6.57, 12.54], [1.44, 10.22, 13.24], [0.01, 11.26, 14.48], [1.46, 7.13, 14.51], [-0.0, 7.66, 15.94], [-0.03, 9.81, 16.07], [1.46, 11.15, 17.13], [1.47, 7.51, 17.47], [0.0, 8.97, 18.32], [0.0, 11.13, 18.69], [1.47, 6.74, 19.55], [1.47, 8.93, 19.97], [0.0, 10.38, 20.8], [-0.0, 6.72, 21.22], [1.47, 8.17, 22.06], [1.47, 10.35, 22.46], [0.0, 5.96, 23.3], [0.0, 8.15, 23.73], [1.47, 9.59, 24.55], [1.47, 5.94, 24.96], [0.0, 7.38, 25.84], [0.0, 9.55, 26.25], [4.4, 6.34, 2.82], [4.4, 9.99, 3.14], [2.94, 8.55, 4.0], [2.94, 6.38, 4.37], [4.4, 10.78, 5.23], [4.4, 8.6, 5.64], [2.94, 7.15, 6.48], [2.94, 10.82, 6.9], [4.4, 9.37, 7.74], [4.4, 7.19, 8.14], [2.94, 11.58, 8.99], [2.94, 9.4, 9.41], [4.4, 7.96, 10.22], [4.4, 11.62, 10.69], [2.93, 10.17, 11.52], [2.93, 7.99, 11.92], [4.4, 6.62, 12.51], [4.4, 10.2, 13.21], [2.78, 11.09, 14.48], [4.4, 7.16, 14.48], [2.92, 7.67, 15.92], [2.89, 9.73, 16.14], [4.4, 11.2, 17.07], [4.4, 7.5, 17.44], [2.93, 8.97, 18.3], [2.93, 11.13, 18.71], [4.4, 6.74, 19.54], [4.4, 8.93, 19.95], [2.94, 10.38, 20.8], [2.94, 6.72, 21.21], [4.4, 8.17, 22.05], [4.4, 10.35, 22.46], [2.94, 5.96, 23.3], [2.94, 8.15, 23.72], [4.4, 9.59, 24.55], [4.4, 5.94, 24.96], [2.94, 7.38, 25.84], [2.94, 9.55, 26.25], [4.41, 2.41, 14.05]]}, "notes_on_the_results": {"doubts": ["For Cu as an interstitial, in the perfect crystal: its route in any direction passes a form with an atom on another element's site, and such routes weren't sought systematically."]}, "run_times": ["search for forms and paths on the learned potential PET-MAD, 2 runs (177 atoms): 33 to 6,972 s each on 16 vCPUs (AMD EPYC, AMD EPYC 9755).", "r²SCAN relaxations of forms, paths and saddles in the DFT code, in which at least one calculation stopped for want of memory, 13 runs: 505 to 1,127 s each on 8 vCPUs (AMD EPYC, Intel Xeon).", "r²SCAN relaxations of forms, paths and saddles in the DFT code, 13 runs (177 atoms): 584 to 6,418 s each on 16 vCPUs (AMD EPYC, Intel Xeon).", "search for forms and paths on the learned potential PET-MAD, 12 runs (129 to 177 atoms): 1 to 1,079 s each on 8 vCPUs (AMD EPYC, AMD EPYC 9755, Intel Xeon).", "r²SCAN relaxations of forms, paths and saddles in the DFT code, 4 runs (129 atoms): 63 to 2,140 s each on 8 vCPUs (AMD EPYC, Intel Xeon).", "r²SCAN relaxations of forms, paths and saddles in the DFT code, 18 runs (177 atoms): 20 to 74 s each on one H100.", "force constants on the learned potential PET-MAD, from which DFT's optimiser starts, 16 runs (177 atoms): 53 to 81 s each on 8 vCPUs (AMD EPYC 9755).", "r²SCAN single point, with a search for lower electronic states, in the DFT code, 16 runs (129 to 433 atoms): 50 to 128 s each on one H100.", "PBEsol stresses of the perfect crystal, for its lattice, in the DFT code (2 atoms): 7 s on 16 vCPUs (AMD EPYC).", "PBEsol single point, with a search for lower electronic states, in the DFT code, 6 runs (129 to 177 atoms): 27 to 44 s each on one H100.", "RPBE stresses of the perfect crystal, for its lattice, in the DFT code (2 atoms): 10 s on 16 vCPUs (AMD EPYC).", "RPBE single point, with a search for lower electronic states, in the DFT code, 6 runs (129 to 177 atoms): 25 to 53 s each on one H100.", "r²SCAN single point, with a search for lower electronic states, in the DFT code, 5 runs (128 to 176 atoms): 491 to 1,677 s each on 16 vCPUs (AMD EPYC, Intel Xeon, Intel Xeon 6975P-C).", "PBEsol single point, with a search for lower electronic states, in the DFT code, 2 runs (128 to 176 atoms): 308 to 1,180 s each on 16 vCPUs (AMD EPYC, Intel Xeon 6975P-C).", "RPBE single point, with a search for lower electronic states, in the DFT code, 2 runs (128 to 176 atoms): 261 to 1,127 s each on 16 vCPUs (AMD EPYC, Intel Xeon 6975P-C).", "r²SCAN relaxation (129 atoms): 352 s on 8 vCPUs (Intel Xeon).", "r²SCAN relaxation (433 atoms): 31 s on one H100."]}